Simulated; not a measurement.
{"what": "One Ar atom of 50 eV hits α-quartz SiO₂(0001) with 9.7 geminal silanols per nm², after 9.7 exchanges per nm² of OH for Cl, along the normal, as an ion from a plasma would", "aimed_at": "point 1 of an evenly scattered sequence", "series": "Other records change one of the energy, the projectile, the angle, the aim and the surface.", "method": "Born–Oppenheimer dynamics on r²SCAN forces from plane-wave PAW DFT in VASP, at a cutoff of 400 eV, with the PAW files Si_GW, O_GW_new, H_GW, Cl_h and Ar_GW, the Γ point, Gaussian smearing of 0.08 eV and no dipole correction. Our script moved the atoms by velocity Verlet, with a varying time step. The slab was relaxed in r²SCAN, to forces of 0.04 eV/Å, and starts at rest, with no thermal or zero-point motion. The Ar arrives as a neutral atom with 50 eV far from the surface, and stands for an ion that has been neutralised on its way in. The atoms at the slab's back are on weak springs, with friction and a mass of at least 16 daltons, so that they take up the shock as a deep solid would. Atoms over 4.8 Å to the side of the first contact have a weaker friction, which takes up what would have spread sideways, unless the projectile has touched them or they're off their sites. Spin-polarised states are tried as atoms come loose. They're also tried every 70 steps while a bond is broken. From 153 fs on, up to 32 more trials come every four steps while a recoil of B, C, N, O, S, Se, Mo or W that has been torn from its bonds has no moment, or has come back with a high spin (when a lower one is tried), and up to 20 of them every ten steps while a bond is broken and there's no spin. A torn recoil counts as loose. If a trial's state is lower, and the atom or group that gains the moment is loose, that gets the difference back as motion, having been pulled back by too high a state. Otherwise the difference is lost. Whatever comes clear of the slab is taken out of the cell, and its energy is corrected for the rest of its way by calculating it and the slab apart. The run ends 60 fs after the last atom had 1 eV or was on its way out, or at a limit of time or steps. It goes on for up to 510 fs after the hardest collision while a halogen, or a projectile heavier than He, is driven in and most of the energy is potential, since it may then rebound. If a bond has changed, an atom other than H is over 2 Å from its place, or the slab has gained or lost an atom, it's then relaxed with its back held, which is a sudden quench.", "surface": "The slab was cut from the bulk crystal, with five planes of Si. Its lowest layers are held at the bulk's places, and their cut bonds are capped with OH. Its top was annealed with the learned potential PET-MAD-S 1.6, and r²SCAN+rVV10 then chose among several forms. The modified layer is the lowest of 58,561 structures that a search on learned potentials tried, of which r²SCAN+rVV10 in our DFT code relaxed and ranked the best. It needn't be the form that a plasma leaves. The cell is Si₃₅Cl₁₄O₇₀H₁₄, over 144 Å², and 10.8 Å thick. Here only 49 atoms count as its back, and the rest are free. Before the impact, as judged by distance, 14 of the cell's 14 Cl atoms are already bonded to the host (as 3 SiCl, 4 SiCl₂ and 1 SiCl₃).", "known_errors": "This is one trajectory, and no yield or mean. The first collision changes smoothly with the aim and the energy, but what leaves and what damage stays can change wholly with a shift of a few tenths of an Å, as a real surface's vibrations would bring. The surface is undamaged, where one under a plasma is soon disordered. The electrons stay in their ground state, so an ion's neutralisation energy and any heating of the electrons are left out. Along the part of its path that lies no more than 1 Å outside the slab, Lindhard and Scharff's formula puts the projectile's loss to them at 2.8 eV (6% of its energy), which is only a rough guide for so slow an atom, and ignores the slab's gap, which should lessen it. The usual cells' sizes and frictions were tested with the learned potential NEP89 and a ZBL repulsion, on 780 impacts of Ar at 25 to 75 eV on 13 surfaces, against cells of about 800 to 1,500 atoms, which for the amorphous ones were wider but no deeper. The projectile's fate was the same in 97%, and the energy that it kept differed by a mean 0.4% of the impact's. Where either cell lost an atom off its top, both lost as many in about 70%. The counts of broken bonds differed by 28% of their mean. This sort of impact hasn't been checked against measurements.", "depths": "Depths count down from the host's top, which is the highest atom of its own elements in the slab at rest, outside any loose molecule, and are negative above that. Bonds are judged by distance.", "first_atoms_near_the_line_of_flight_in_r²SCAN": [{"atom": "Cl", "depth_Å": -0.72, "off_the_line_by_Å": 1.93, "bonded_to": "1 Si", "its_shortest_bond_Å": 2.02, "Bader_charge_e": -0.75}, {"atom": "O", "depth_Å": 1.43, "off_the_line_by_Å": 0.54, "bonded_to": "2 Si", "its_shortest_bond_Å": 1.6, "Bader_charge_e": -1.61}, {"atom": "Si", "depth_Å": 1.06, "off_the_line_by_Å": 1.71, "bonded_to": "2 Cl and 2 O", "its_shortest_bond_Å": 1.6, "Bader_charge_e": 3.08}, {"atom": "Si", "depth_Å": 2.71, "off_the_line_by_Å": 0.83, "bonded_to": "4 O", "its_shortest_bond_Å": 1.61, "Bader_charge_e": 3.24}], "outcome_in_r²SCAN": "The Ar hasn't left by the end, when it's 0.9 Å beneath the host's top, with 0.0 eV of kinetic energy. Nothing leaves within 616 fs. The impact reaches the slab's back, so the slab wasn't relaxed.", "the_trajectory_in_r²SCAN": {"fs": 616, "steps": 288, "the_projectile's_greatest_depth_Å": 3.75, "its_closest_approaches_Å": {"Cl": 2.08, "O": 1.42, "Si": 1.78}, "falls_to_a_lower_electronic_state": ["0.18 eV at 64 fs"], "greatest_kinetic_energy_of_one_of_the_slab's_atoms_eV": {"Si": {"in_the_trajectory": 2.41, "from_a_head-on_collision_of_two_free_atoms": 48.48}, "O": {"in_the_trajectory": 23.19, "from_a_head-on_collision_of_two_free_atoms": 40.84}, "Cl": {"in_the_trajectory": 0.98, "from_a_head-on_collision_of_two_free_atoms": 49.82}}, "where_the_energy_is_at_the_end_eV": {"the_motion_of_all_that_left": 0.0, "the_motion_of_all_that_stayed": 3.04, "potential_energy": 13.14, "taken_up_by_friction": 34.08, "lost_in_changes_of_electronic_state": 0.18, "lost_by_the_total's_error": -0.45}, "some_steps": {"columns": ["fs", "the projectile's depth, Å", "its kinetic energy, eV", "its nearest atom, Å", "the slab's kinetic energy, eV", "the potential energy, eV"], "rows": [[0.8, -3.84, 50.02, "Cl 3.67", 0.0, -0.02], [5.0, -3.19, 49.96, "Cl 3.14", 0.0, 0.03], [9.2, -2.54, 49.55, "Cl 2.66", 0.0, 0.43], [13.4, -1.9, 48.11, "Cl 2.28", 0.04, 1.83], [17.6, -1.26, 45.62, "Cl 2.09", 0.28, 4.08], [22.0, -0.63, 42.92, "O 2.11", 0.89, 6.15], [26.5, -0.02, 33.68, "O 1.57", 2.74, 13.54], [30.4, 0.41, 18.63, "O 1.42", 11.19, 20.19], [78.4, 2.15, 2.26, "Si 2.58", 17.75, 29.18], [226.3, 3.75, 0.69, "O 2.72", 9.92, 21.31], [423.1, 1.76, 0.54, "O 2.84", 5.5, 15.51], [588.7, 0.86, 0.04, "O 2.77", 3.67, 13.0]]}}, "the_hardest_collision": {"about": "The step with the greatest force on the projectile, before anything had left. Its potential energy counts from the slab at rest and the projectile far away, and is a single point in each method on r²SCAN's structures.", "fs": 30.4, "depth_Å": 0.41, "nearest_atom": "O", "distance_Å": 1.42, "r²SCAN_force_eV_per_Å": 39.7, "the_projectile's_kinetic_energy_eV": 18.63, "potential_energy_eV": {"r²SCAN": 20.18, "r²SCAN+rVV10": 19.98, "PBEsol": 19.26, "RPBE": 20.98}, "the_methods'_spread": "1.72 eV, which is 3% of the impact's energy", "potential_energy_in_tests_eV": {"r²SCAN with a cutoff of 600 eV": 20.05}}, "starting_structure": {"about": "36 atoms at and beneath the first contact, relaxed in r²SCAN. All places are in Cartesian Å, with x and y from the aim, and z from the host's top. The line of flight crosses x = y = 0 at z = 3.53.", "cell": [[6.439, 11.153, 0.0], [-12.878, 0.0, 0.0], [0.0, 0.0, 24.8]], "r²SCAN_gap_on_these_k-points_eV": 5.99, "atoms": ["Cl -0.04 4.96 1.52", "Cl -3.51 3.63 1.01", "Cl -0.41 1.89 0.72", "Cl 3.06 1.15 0.72", "Cl 2.72 -1.99 0.61", "Cl -2.32 -0.55 0.27", "Si 0.21 3.67 0.00", "Si -4.64 2.43 -0.15", "Cl -0.36 -3.03 -0.17", "O 1.76 3.53 -0.44", "Si 2.59 2.22 -0.92", "Si 3.52 -2.98 -0.94", "Si -1.03 -1.36 -1.06", "O -0.65 4.08 -1.29", "O -3.76 1.82 -1.37", "O 0.26 -0.48 -1.43", "O -3.17 -3.39 -1.43", "O 3.99 2.61 -1.59", "O 1.73 1.49 -2.08", "O 2.47 -3.20 -2.16", "O -1.81 -1.56 -2.48", "Si 0.74 0.39 -2.71", "Si 1.55 -4.39 -2.78", "Si -2.91 -2.68 -2.87", "Si -0.98 4.19 -2.87", "Si -3.53 2.20 -2.93", "O -2.25 3.19 -3.02", "O 0.23 -3.72 -3.42", "O 4.00 -0.51 -3.44", "O -0.52 1.06 -3.44", "O 0.36 3.96 -3.77", "O -3.12 0.91 -3.82", "O 1.45 -0.51 -3.84", "Si -1.68 0.82 -4.56", "Si 2.87 -0.73 -4.57", "O -1.65 -0.66 -5.20"]}, "run_times": ["r²SCAN relaxation in VASP (133 atoms): 1,722 s on 32 vCPUs (AMD EPYC).", "single points of a free atom or molecule in VASP, in several spin states (r²SCAN), 2 runs (1 atoms): 32 to 34 s each on 16 vCPUs (AMD EPYC, Intel Xeon).", "a leg of a r²SCAN trajectory in VASP, 6 runs (134 atoms): 4,852 to 7,707 s each on 32 vCPUs (AMD EPYC).", "single points in VASP (r²SCAN, r²SCAN+rVV10, PBEsol, RPBE), 2 runs (133 to 134 atoms): 289 to 381 s each on 32 vCPUs (AMD EPYC, Intel Xeon).", "single points of a free atom or molecule in VASP, in several spin states (r²SCAN, r²SCAN+rVV10, PBEsol, RPBE) (1 atoms): 54 s on 16 vCPUs (AMD EPYC).", "r²SCAN single point in VASP, with Bader's charges by critic2 (133 atoms): 172 s on 32 vCPUs (AMD EPYC).", "single point in VASP (r²SCAN), 2 runs (133 to 134 atoms): 215 to 234 s each on 32 vCPUs (AMD EPYC)."]}